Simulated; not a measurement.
{"formula": "LiH3F4", "space_group": "R-3c", "property": "relaxed structure and formation energy", "method": {"name": "r²SCAN", "program": "dft", "known_error": "On oxides and halides in our tests, it missed measured formation enthalpies by 0.07 eV per atom and volumes by 1% on average. Its competing phases and elements may have used any of our builds. Put on one zero, their energies agreed within 0.13 meV per atom in nine of ten, but about one magnetic run in fifty ended in another state."}, "notes": ["The hull is built from a list of measured and predicted phases of these elements, in the same method. Most of those were relaxed by a learned potential and then loosely by DFT, which in a few left the potential's cell as it was.", "The formation energy leaves out zero-point energy, which matters with so much hydrogen.", "A label such as F1 counts that element's sites, in the structure's order.", "The formation energy is relative to bcc Li, H₂ molecules and F₂ molecules.", "Our list of phases has no other structure of this formula, so none was compared.", "The gap of a halide in r²SCAN is typically 25 to 35% too narrow, by our tests."], "caution": "Some of these results are doubtful; see the notes after them.", "values": {"formation_energy_eV_per_atom": -2.051, "energy_above_hull_meV_per_atom": 7, "cohesive_energy_eV_per_atom": 3.56, "band_gap_eV": 8.8, "gap_is_direct": true, "least_direct_gap_eV": 8.8, "density_g_per_cm3": 2.2, "volume_Å3_per_atom": 8.12, "magnetic_order": "none", "dimensions_of_bonding": 3, "is_polar": false, "nearest_neighbours_Å": {"H–F": 1.01, "Li–F": 2.07}, "neighbours": {"Li": "6 F at 2.07 Å [LiF₆ octahedron]", "H": "1 F at 1.01 Å, facing 1 F at 1.34 Å (F–H···F 180°)", "F1": "3 H at 1.34 Å", "F2": "1 H at 1.01 Å and 2 Li at 2.07 Å (Li–F–Li 153°)"}, "lowest_mixture_of_other_formulas": [{"formula": "LiH2F3", "space_group": "Pnma", "share_of_atoms": 0.75, "formation_energy_eV_per_atom": -2.196, "structure_is_by_analogy": true}, {"formula": "HF", "space_group": "Cmc2_1", "share_of_atoms": 0.25, "formation_energy_eV_per_atom": -1.647, "structure_is_from": "our own calculations"}], "energy_above_that_mixture_meV_per_atom": 7}, "structure": {"cell": {"a": 5.657, "c": 14.068}, "sites": [["Li", "6b", 0, 0, 0], ["H", "18e", 0.2362, 0, 0.25], ["F", "6a", 0, 0, 0.25], ["F", "18e", 0.4138, 0, 0.25]], "relaxed_in": "r²SCAN", "before_relaxation": {"source": "a guess, made by putting other elements into another crystal's structure, and relaxing or resizing it with learned potentials", "space_group": "R-3c", "cell": {"a": 6.063, "c": 11.782}, "sites": [["Li", "6b", 0, 0, 0], ["H", "18e", 0.2174, 0, 0.25], ["F", "6a", 0, 0, 0.25], ["F", "18e", 0.3861, 0, 0.25]]}}, "notes_on_the_results": {"notes": ["DFT reaches this structure both by itself and after a learned potential has taken the relaxation's first steps. No distortion of lower symmetry was looked for, except any that an order of spins or orbitals brings, so the crystal may be unstable against one.", "The crystal's relaxation moved far from the starting structure.", "Through its 6 F, Li shares corners with 6 Li (Li–F–Li 153°).", "No moments survive from a start with parallel spins.", "The band gap is direct, at Γ."]}, "run_times": {"relaxation_and_ground_state": ["The learned potential PET-MAD, first guess at the structure, which DFT may not use (16 atoms): 13 s on 4 vCPUs (AMD EPYC).", "r²SCAN single point, 2 runs (16 atoms, spin-polarised): 8 s (4×4×4 k-mesh) and 8 s (80 k-points) on 4 vCPUs (Intel Xeon).", "r²SCAN relaxation, 3 runs (16 atoms): from 9 s (4×4×4 k-mesh, 8 steps) to 13 s (50 k-points, 8 steps) on 4 vCPUs (Intel Xeon), summing to 31 s.", "r²SCAN relaxation (16 atoms, 7×7×7 k-mesh, 2 steps): 4 s on 16 vCPUs (Intel Xeon).", "r²SCAN single point with band energies, 2 runs (16 atoms, 4×4×4 k-mesh): 6 s (bands at 3 k-points) and 13 s (bands at 60 k-points) on 4 vCPUs (Intel Xeon).", "Together these used 6.3 vCPU-minutes."]}}